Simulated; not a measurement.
{"formula": "Mg2GaO2(BO3)", "space_group": "Pbam", "property": "lattice thermal conductivity", "of": {"temperature_K": 300}, "method": {"name": "the phonons' Boltzmann equation with three-phonon, four-phonon and isotope scattering, and wave-like tunnelling between branches, on forces from r²SCAN", "program": "The DFT code, phono3py 4.13 and FourPhonon 1.3, with our own scripts for the force constants", "known_error": "In our test of r²SCAN near 300 K on 44 crystals that are bonded in three dimensions, it lay typically 13% above single crystals' measured values and 50% above polycrystals', and one in ten was off by a factor of 2."}, "notes": ["The conductivity is a mean over directions, for the perfect lattice as it is at 0 K, whether or not that survives to this temperature.", "The force constants were fitted to the forces in 40 randomly displaced supercells, with Born charges found by perturbation theory with r²SCAN.", "The strongest bonds set the cubic forces' share, which says little of a loosely held atom.", "The carriers' medians are weighted by the heat that each mode carries, and that of the free path needn't be the product of the other two. These medians follow whichever modes still carry the heat, so more scattering can raise them.", "The carriers' speed along a direction is only its part that way, and the figures that name no direction are of the mean.", "Branches are counted from the lowest at each wavevector.", "The phonons' mesh has 117 wavevectors, and a listed mode's share of the heat is that of all its equivalent wavevectors together. The modes nearest Γ also stand for the longer waves that the mesh misses, so their shares, and those of the lowest frequencies, depend on the mesh.", "Tunnelling between branches is in the conductivity, and is left out of the shares of the heat and of the medians.", "The crystal is taken as perfectly ordered, and any mixing of its elements on one kind of site, as in a solid solution, would usually lower the conductivity, and greatly if their masses differ widely.", "An element's sites are numbered in the order in which the structure lists them.", "Wavevectors q are in the reciprocal axes of the conventional cell.", "The remaining notes are on the crystal's structure and ground state.", "The gap in r²SCAN is typically 20 to 30% too narrow, by our tests."], "values": {"conductivity_W_per_m_K": 12, "conductivity_by_axis_W_per_m_K": {"a": 8.1, "b": 7.8, "c": 19}, "isotopically_pure_conductivity_W_per_m_K": 12, "conductivity_in_100_nm_grains_W_per_m_K": 8.2, "conductivity_by_axis_within_one_100_nm_grain_W_per_m_K": {"a": 5.3, "b": 5.0, "c": 14}, "frequency_below_which_heat_is_carried_in_100_nm_grains_cm-1": {"50%": 138, "90%": 309}, "percent_of_heat_by_the_lowest_three_branches_in_100_nm_grains": 36, "lattice_thermal_diffusivity_mm2_per_s": 4.0, "isochoric_heat_capacity_MJ_per_m3_K": 2.95, "heat_carriers": {"median_free_path_nm": 35, "median_speed_km_per_s": 4.3, "median_lifetime_ps": 8.0, "percent_of_heat_capacity_that_carries_half_the_heat": 1.1}, "heat_carriers_along_the_best_direction": {"median_speed_km_per_s": 3.9, "median_lifetime_ps": 3.8, "percent_of_heat_capacity_that_carries_half_the_heat": 1.4}, "heat_carriers_along_the_worst_direction": {"median_speed_km_per_s": 3.4, "median_lifetime_ps": 9.9, "percent_of_heat_capacity_that_carries_half_the_heat": 0.17}, "frequency_below_which_heat_is_carried_cm-1": {"50%": 107, "90%": 275}, "percent_of_heat_by_frequency_cm-1": {"0 to 50": 8, "50 to 100": 37, "100 to 150": 21, "150 to 200": 9, "200 to 250": 11, "250 to 300": 6, "300 to 350": 3, "over 350": 5}, "percent_of_heat_by_branch": {"1": 15, "2": 20, "3": 11, "4": 8, "5": 3, "6": 8, "7 to 108": 35}, "modes_that_carry_the_most_heat": [{"branch": 6, "at": "q = (1/3, 0, 0)", "equivalent_wavevectors": 2, "frequency_cm-1": 108, "speed_km_per_s": 8.1, "lifetime_ps": 16, "percent_of_heat": 4.8}, {"branch": 3, "at": "q = (0, 0, 1/13)", "equivalent_wavevectors": 2, "frequency_cm-1": 75, "speed_km_per_s": 8.5, "lifetime_ps": 20, "percent_of_heat": 4.1}, {"branch": 2, "at": "q = (1/3, 1/3, 1/13)", "equivalent_wavevectors": 8, "frequency_cm-1": 85, "speed_km_per_s": 5.8, "lifetime_ps": 9.4, "percent_of_heat": 3.7}, {"branch": 2, "at": "q = (1/3, 0, 1/13)", "equivalent_wavevectors": 4, "frequency_cm-1": 78, "speed_km_per_s": 5.7, "lifetime_ps": 16, "percent_of_heat": 3.5}, {"branch": 2, "at": "q = (0, 0, 1/13)", "equivalent_wavevectors": 2, "frequency_cm-1": 32, "speed_km_per_s": 3.9, "lifetime_ps": 77, "percent_of_heat": 3.3}, {"branch": 1, "at": "q = (0, 1/3, 0)", "equivalent_wavevectors": 2, "frequency_cm-1": 32, "speed_km_per_s": 3.5, "lifetime_ps": 80, "percent_of_heat": 3.2}, {"branch": 4, "at": "q = (0, 1/3, 1/13)", "equivalent_wavevectors": 4, "frequency_cm-1": 96, "speed_km_per_s": 7.0, "lifetime_ps": 10, "percent_of_heat": 2.9}, {"branch": 4, "at": "q = (0, 1/3, 0)", "equivalent_wavevectors": 2, "frequency_cm-1": 80, "speed_km_per_s": 8.3, "lifetime_ps": 9.9, "percent_of_heat": 2.3}], "heat_capacity_weighted_anharmonic_linewidth_percent_of_frequency": 1.4, "cubic_forces_at_classical_thermal_displacements_percent_of_harmonic": 13, "four_phonon_percent_of_heat_carrying_phonons_scattering": 5, "tunnelling_percent_of_conductivity": 7}, "structure": {"cell": {"a": 9.226, "b": 12.252, "c": 2.969}, "sites": [["Mg", "2a", 0, 0, 0], ["Mg", "2d", 0, 0.5, 0.5], ["Mg", "4g", 0.0012, 0.2812, 0], ["Ga", "4h", 0.2392, 0.1159, 0.5], ["B", "4h", 0.2278, 0.8601, 0.5], ["O", "4g", 0.1104, 0.1431, 0], ["O", "4g", 0.1199, 0.577, 0], ["O", "4h", 0.1238, 0.358, 0.5], ["O", "4h", 0.1502, 0.9568, 0.5], ["O", "4h", 0.1515, 0.7622, 0.5]], "relaxed_in": "r²SCAN", "starting_structure": "a guess, made by putting other elements into another crystal's structure, and relaxing or resizing it with learned potentials"}, "ground_state": {"method": "r²SCAN", "program": "dft", "energy_above_hull_meV_per_atom": 0, "magnetic_order": "none"}, "notes_on_the_results": {"notes": ["The conductivity would be 5% higher without four-phonon scattering, and 1% lower in the relaxation-time approximation.", "Our own correction for the longest sound waves, which phono3py's mesh samples poorly, gives 15% of the conductivity.", "The grains' walls are taken to scatter every phonon. The conductivity in grains includes 0.80 W/(m K) of tunnelling, which was calculated again with the walls' scattering added to the modes' widths. The values by axis within one grain include tunnelling.", "Tunnelling isn't calculated again for the mean values without four-phonon scattering and with one isotope of each element, but is held at 0.80 W/(m K).", "By the fitted force constants, the lowest optical mode at Γ is 81 cm⁻¹, moving the atoms mostly along c, with 43% of its kinetic energy on Ga, 34% on O and 22% on Mg; and the lowest mode of the waves that double the cell, at q = (0, 1/2, 0), is 47 cm⁻¹, moving the atoms mostly along c, with 37% of its kinetic energy on O, 37% on Ga and 23% on Mg (11% on Mg3). A mode can be low because its atoms are heavy, so these shares needn't show which atom is held most loosely.", "A separate calculation of its harmonic spectrum, by frozen waves, found no imaginary mode at its own wavevectors."]}, "run_times": {"this_property": ["Drawing of randomly displaced supercells: 2 s on 4 vCPUs (AMD EPYC).", "r²SCAN single point, 44 runs: from 10 s (144 atoms, 2 k-points) to 70 s (180 atoms, 2×2×2 k-mesh) on 16 vCPUs (Intel Xeon), summing to 16 min.", "r²SCAN DFPT permittivity and Born charges with their ground state (36 atoms, 28 k-points, further k-points of its own for the field's response): 35 s on 16 vCPUs (Intel Xeon).", "phono3py and FourPhonon, phonon Boltzmann transport with three-phonon scattering and randomly sampled four-phonon processes, after a fit of force constants to given forces (36 atoms, 117 three-phonon q-points): 6.3 min on 16 vCPUs (AMD EPYC).", "Together these used 6.1 vCPU-hours."]}}